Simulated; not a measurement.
{"formula": "TaNiSe5", "space_group": "Cmcm", "property": "magnetic ground state among collinear orders", "method": {"name": "r²SCAN+rVV10", "program": "dft", "known_error": "On metals of V to Ni other than oxides and halides in our tests, it told rightly whether a magnet has a net moment or is an antiferromagnet in 82 of 96, made strong magnets' net moments 14% too large on average, and gave moments to 13 of 22 that have no magnetic order. Its competing phases and elements may have used any of our builds. Put on one zero, their energies agreed within 0.13 meV per atom in nine of ten, but about one magnetic run in fifty ended in another state."}, "notes": ["The values leave out spin–orbit coupling."], "structure": {"cell": {"a": 3.437, "b": 12.641, "c": 13.788}, "sites": [["Ni", "4a", 0, 0, 0], ["Ta", "4c", 0, 0.4941, 0.25], ["Se", "4c", 0, 0.8391, 0.25], ["Se", "8f", 0, 0.1023, 0.1441], ["Se", "8f", 0, 0.3969, 0.0742]], "relaxed_in": "r²SCAN+rVV10", "starting_structure": "a guess, made by putting other elements into another crystal's structure, and relaxing or resizing it with learned potentials"}, "values": {"magnetic_order": "none", "kind_of_order_is_decided_in_this_method": true, "net_moment_μB_per_formula_unit": 0.0}, "ground_state": {"method": "r²SCAN+rVV10", "program": "dft", "energy_above_hull_meV_per_atom": 6}, "notes_on_the_results": {"notes": ["No lower state came from starting with parallel or opposed spins."]}}